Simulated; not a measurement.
{"formula": "MgH4S2I2", "space_group": "Cmm2", "property": "effective masses", "method": {"name": "r²SCAN+rVV10 without spin–orbit coupling or phonons, as the bare bands' conductivity masses, averaged over each edge's carriers at 300 K", "program": "The DFT code and BoltzTraP2 26.3.1", "known_error": "In our tests against HSE06 with spin–orbit coupling, r²SCAN's mean masses were 8% off for the electrons of 12 semiconductors and 13% off for the holes of nine, which were mostly too light."}, "notes": ["A carrier's mass is the harmonic mean over directions.", "The distance to the next band is the least at one k-point, among the states within 0.1 eV of the edge.", "Spin–orbit coupling on its heavy atoms can change the masses markedly.", "Coordinates of k are in the reciprocal axes of the conventional cell.", "The remaining notes are on the crystal's structure and ground state.", "The gap in r²SCAN+rVV10 is typically 20 to 30% too narrow, by our tests.", "With spin–orbit coupling a gap in r²SCAN+rVV10 is usually too narrow, so it needn't be nearer the real one than the gap without."], "caution": "Some of these results are doubtful; see the notes after them.", "values": {"electron_mass_mₑ": 0.99, "electron_masses_by_direction_mₑ": {"along a": 0.77, "along b": 1.0, "along c": 1.4}, "electron_density_of_states_mass_mₑ": 1.8, "effective_density_of_conduction_states_at_300_K_per_cm3": 5.8e+19, "conduction_bottom_at": "near k = (0, 0.81, 0.5)", "distance_to_the_next_conduction_band_eV": 0.01, "hole_mass_mₑ": 0.99, "hole_masses_by_direction_mₑ": {"along a": 0.48, "along b": 1.6, "along c": 3.2}, "hole_density_of_states_mass_mₑ": 1.2, "effective_density_of_valence_states_at_300_K_per_cm3": 3.5e+19, "valence_top_at": "Γ", "distance_to_the_next_valence_band_eV": 0.13}, "structure": {"cell": {"a": 9.049, "b": 10.057, "c": 4.113}, "sites": [["Mg", "2a", 0, 0, 0], ["H", "8f", 0.1732, 0.4024, 0.1466], ["S", "4d", 0.2891, 0, 0.9356], ["I", "4e", 0, 0.2041, 0.4909]], "relaxed_in": "r²SCAN+rVV10", "starting_structure": "a guess, made by putting other elements into another crystal's structure, and relaxing or resizing it with learned potentials"}, "ground_state": {"method": "r²SCAN+rVV10", "program": "dft", "energy_above_hull_meV_per_atom": 0, "magnetic_order": "none"}, "notes_on_the_results": {"notes": ["HSE06 puts the conduction bottom at zone-boundary point k = (0, 1, 0.5), so the electrons' masses may differ from these.", "The remaining notes are on the crystal's structure and ground state.", "The crystal's relaxation began in space group P1 with 9 atoms in the primitive cell, and ended within 0.03 Å of the higher symmetry of space group Cmm2."]}, "run_times": {"this_property": ["r²SCAN+rVV10 single point with band energies, 5 runs (9 atoms, 54 k-points): from 8 s (bands at 141 k-points) to 17 s (bands at 320 k-points) on 16 vCPUs (AMD EPYC), summing to 58 s.", "r²SCAN+rVV10 single point with band energies (9 atoms, 54 k-points, bands at 1 k-point): 9 s on 4 vCPUs (Intel Xeon).", "BoltzTraP2, band interpolation and Boltzmann transport (9 atoms, 6 bands, 662 irreducible k-points): 12 s on 4 vCPUs (AMD EPYC).", "Together these used 17 vCPU-minutes."]}}